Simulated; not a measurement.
{"property": "nucleation of a metal on a surface: a small cluster", "metal": "Mo", "atoms": 2, "substrate": "Si(111), with one H on each top Si atom", "series": ["Mo clusters on Si(111), with one H on each top Si atom, by the number of atoms", "Clusters of 2 atoms on Si(111), with one H on each top Si atom, by the metal", "Clusters of 2 Mo atoms, by the substrate"], "slab": "The slab was cut from the bulk crystal, with 3 bilayers and an H-capped back. The lowest bilayer and its H are held. Its cell has 72 atoms.", "method": "Plane-wave PAW DFT, with a dipole correction, a 2×2 k-mesh and 0.03 eV of Gaussian smearing, from which the energies are extrapolated to none. r²SCAN+rVV10 (cutoff 510 eV) chose the structures. PBEsol (510 eV) and rev-vdW-DF2 (510 eV) relaxed those again wherever they give a value, with no wider search. All are on r²SCAN+rVV10's lattice. HSE06+D3(BJ) (510 eV) gives single points on r²SCAN+rVV10's structures. In the DFT code each final energy had a search for lower electronic states with collinear spins, which doesn't try every magnetic order. There is no spin–orbit, zero-point or thermal term, and no vibrations were calculated. The free atom is in each method's lowest state, which needn't be the real atom's.", "search": "The learned potentials PET-MAD-S v1.6.0 and PET-OMat-S v1.0.0 (with D3) and a third one relaxed 486 random, grown and altered starts, some of them as deep as the lone adatom, and any that split or came within 4.3 Å of its periodic image was dropped. r²SCAN+rVV10 at 450 eV on a 1×1 k-mesh shifted off Γ began to relax 12 of their low structures, and went on with 6, of which 3 had the full settings. A potential also chose some of the relaxations' steps, but every structure here ends on DFT's own forces (at most 0.06 eV/Å, or 0.08 in the other relaxed methods). The lone adatom was relaxed from a structure that another search had found.", "definitions": "On the learned potentials most of this metal's clusters break bonds of this surface, so flat and heaped ones aren't compared. The energies are of the lowest structure that was met by relaxing clusters onto the surface, and include any reaction, so the binding against free atoms is only a lower bound. A positive binding is a gain.", "known_errors": "This method missed our own marks against measurements. In r²SCAN+rVV10, dimers' binding on metals had a median error of 47% (0.09 eV; always guessing the measured median gives 34%), too strong in 6 of 14, with the right sign in 10 of 11 changes over 0.1 eV. Lone atoms' binding, nearly all on metals, had a median error of 26% (0.53 eV; always guessing the measured median gives 15%), too strong in 21 of 26, with the right sign in 48 of 62 changes over 0.1 eV. Whether the flat cluster of six is the lower gave the observed wetting in 50 of 59 pairs, and wrongly said 'wets' in 9 and 'does not wet' in 0, while guessing that metals alone are wetted gets 50. No nitride, silica or passivated face was among these. A search of twice the effort from another seed, on 5 random pairs of this sort, ended over 0.1 eV lower for 3 of 10 structures and as much higher for 1 (by at most 0.6 eV, or 4% of that one's binding against free atoms).", "doubts": ["Some of these results are doubtful; see the notes after them."], "energies_eV": {"binding per atom, against lone adatoms": {"r²SCAN+rVV10": 0.78, "PBEsol": 0.62, "rev-vdW-DF2": 0.74, "HSE06+D3(BJ)": 0.61}, "energy per atom over the bulk metal": {"r²SCAN+rVV10": 2.57, "PBEsol": 1.99, "rev-vdW-DF2": 2.51}, "binding per atom, against free atoms": {"r²SCAN+rVV10": 3.42, "PBEsol": 5.13, "rev-vdW-DF2": 4.25, "HSE06+D3(BJ)": 3.45}}, "agreement_on_the_sign": {"binding per atom, against lone adatoms": "all 4 methods agree"}, "structures_in_r²SCAN+rVV10": {"surface_cell_ang": [[11.53, 0.0], [-5.77, 9.99]], "lowest": {"shape": "a line", "distances_between_neighbours_ang": [3.04], "each_atom's_nearest_in_the_slab_ang": ["Si 2.50, Si 2.51, Si 2.53, Si 2.61, Si 2.63, Si 2.64", "Si 2.50, Si 2.51, Si 2.51, Si 2.59, Si 2.64, Si 2.64"], "heights_over_the_clean_slab's_highest_atom_but_H_ang": [-2.29, -2.29], "slab_bonds_parted": {"Si–Si": 1}, "largest_move_of_a_slab_atom_but_H_ang": 1.17, "bader_charge_e": 0.68, "atoms'_Hirshfeld_moments_muB": [0.5, 0.4], "moment_of_the_cell_muB": 1.5, "work_function_eV": 4.09, "binding_within_the_cluster_lifted_off_and_frozen_eV": 1.05, "binding_of_that_frozen_cluster_to_the_slab_eV": 5.78, "distance_to_its_periodic_image_ang": 8.5, "atoms_from_its_middle_ang": ["Mo -0.75 -1.32 0.00", "Mo 0.75 1.32 0.00"], "nearest_slab_atoms_ang": ["Si 1.71 -0.98 -0.24", "Si 0.79 1.85 2.46", "Si -1.01 0.58 -1.63", "Si -1.21 -1.58 2.47", "Si -1.16 2.84 -0.84", "Si -3.05 -0.39 -0.84", "Si 0.80 -0.47 1.95", "Si 2.74 0.71 -1.62", "Si 0.79 -2.71 -1.62", "Si -1.12 -3.82 -0.85", "Si 2.77 2.90 -0.85", "Si -1.15 2.83 1.52", "Si -3.03 -0.41 1.51", "Si -1.07 -3.78 1.51", "Si 2.75 2.84 1.51", "Si -3.02 -2.66 -1.60", "Si 0.80 3.96 -1.60"]}}, "states_in_HSE06+D3(BJ)": {"lowest": {"moment_of_the_cell_muB": 1.0, "work_function_eV": 4.05}, "clean slab": {"band_edges_from_the_vacuum_on_a_3x3_mesh_through_Gamma_eV": [-5.15, -3.44]}}, "lone_adatom": {"binding_against_the_free_atom_eV": {"r²SCAN+rVV10": 2.64, "PBEsol": 4.51, "rev-vdW-DF2": 3.51, "HSE06+D3(BJ)": 2.84}, "in_r²SCAN+rVV10": {"each_atom's_nearest_in_the_slab_ang": ["H 1.72, Si 2.43, Si 2.43, Si 2.56, Si 2.63, Si 2.67, Si 2.68, Si 2.68"], "heights_over_the_clean_slab's_highest_atom_but_H_ang": [-2.23], "slab_bonds_parted": {"H–Si": 1}, "largest_move_of_a_slab_atom_but_H_ang": 0.33, "atoms'_Hirshfeld_moments_muB": [0.0], "moment_of_the_cell_muB": 0.0, "highest_filled_and_lowest_empty_level_on_the_mesh_from_the_vacuum_eV": [-4.6, -4.21]}}, "free_atom's_unpaired_electrons": {"r²SCAN+rVV10": 6.0, "PBEsol": 6.0, "rev-vdW-DF2": 6.0, "HSE06+D3(BJ)": 6.0}, "bulk_metal_cohesive_energy_eV": {"r²SCAN+rVV10": 5.99, "PBEsol": 7.12, "rev-vdW-DF2": 6.76}, "clean_slab_in_r²SCAN+rVV10": {"band_edges_from_the_vacuum_on_a_3x3_mesh_through_Gamma_eV": [-4.92, -3.63]}, "notes_on_the_results": {"doubts": ["The lone adatom lies 2.2 Å below the slab's highest atom but H, and so in the surface or a hollow of it.", "An atom of the lowest cluster lies 2.3 Å below the slab's highest atom but H, and so in the surface or a hollow of it.", "The cluster that the energies use lies wholly beneath the slab's top layer, so they say nothing of how the metal binds to this surface or wets it.", "On the learned potentials, bonds of the slab parted under 100% of the clusters of four that were let down on it. Such structures are many, so a lower one may well have been missed, for the lone adatom too."]}, "run_times": ["relaxations with a learned potential, and not DFT, 3 runs (73 to 74 atoms): 5 to 11 s each on one shared H100.", "search for a cluster's structures on the learned potential PET-MAD-S v1.6.0, 2 runs (73 to 74 atoms): 606 to 953 s each on 8 vCPUs (AMD EPYC).", "search for a cluster's structures on the learned potential PET-OMat-S v1.0.0, 2 runs (73 to 74 atoms): 442 to 631 s each on 8 vCPUs (AMD EPYC).", "r²SCAN+rVV10 points of a first look at a cluster, in the DFT code, 10 runs (73 to 74 atoms): 86 to 258 s each on 8 vCPUs (AMD EPYC, Intel Xeon).", "r²SCAN+rVV10 points of a first look at a cluster (first steps chosen on PET-MAD-S v1.6.0, corrected to them), in the DFT code, 3 runs (73 to 74 atoms): 109 to 210 s each on 8 vCPUs (AMD EPYC).", "r²SCAN+rVV10 points of a first look at a cluster (first steps chosen on PET-OMat-S v1.0.0, corrected to them), in the DFT code, 3 runs (73 to 74 atoms): 123 to 162 s each on 8 vCPUs (AMD EPYC).", "r²SCAN+rVV10 points that relax a cluster, in the DFT code, 4 runs (74 atoms): 65 to 121 s each on 8 vCPUs (AMD EPYC).", "r²SCAN+rVV10 points that relax a cluster, with the search for lower states, in the DFT code, 2 runs (74 atoms): 264 to 541 s each on 16 vCPUs (AMD EPYC).", "search for a cluster's structures at the lone adatom's depth, on the learned potential PET-MAD-S v1.6.0 (74 atoms): 58 s on 16 vCPUs (Intel Xeon).", "search for a cluster's structures at the lone adatom's depth, on the learned potential PET-OMat-S v1.0.0 (74 atoms): 80 s on 16 vCPUs (AMD EPYC).", "r²SCAN+rVV10 points of a first look at a cluster (first steps chosen on PET-MAD-S v1.6.0, corrected to them), in the DFT code, 2 runs (74 atoms): 21 to 33 s each on one H100.", "r²SCAN+rVV10 points of a first look at a cluster (first steps chosen on PET-OMat-S v1.0.0, corrected to them), in the DFT code, 2 runs (74 atoms): 21 to 23 s each on one H100.", "r²SCAN+rVV10 points that relax a cluster (first steps chosen on PET-OMat-S v1.0.0, corrected to them), in the DFT code, 2 runs (74 atoms): 14 to 28 s each on one H100.", "r²SCAN+rVV10 points that relax a cluster, with the search for lower states (first steps chosen on PET-OMat-S v1.0.0, corrected to them), in the DFT code (74 atoms): 53 s on one H100.", "PBEsol points that relax a cluster, with the search for lower states (first steps chosen on PET-OMat-S v1.0.0, corrected to them), in the DFT code (74 atoms): 33 s on one H100.", "rev-vdW-DF2 points that relax a cluster, with the search for lower states (first steps chosen on PET-OMat-S v1.0.0, corrected to them), in the DFT code (74 atoms): 34 s on one H100.", "HSE06+D3(BJ) single point of a cluster on its slab, with the search for lower states, in the DFT code, 3 runs (73 to 74 atoms): 30 to 83 s each on one H100.", "r²SCAN+rVV10 single points of a cluster lifted off its slab, with the search for lower states, in the DFT code (2 atoms): 15 s on one H100.", "r²SCAN+rVV10 relaxation of a clean slab (72 atoms): 62 s on 16 vCPUs (AMD EPYC).", "test of whether clusters break a slab's bonds, on the learned potential PET-MAD-S v1.6.0 (76 atoms): 244 s on 4 vCPUs (AMD EPYC).", "test of whether clusters break a slab's bonds, on the learned potential PET-OMat-S v1.0.0 (76 atoms): 213 s on 4 vCPUs (AMD EPYC).", "drawing of a cluster's random starts, 5 runs (73 to 75 atoms): 1 to 3 s each on 4 vCPUs (AMD EPYC).", "r²SCAN+rVV10 points that relax a cluster (first steps chosen on PET-OMat-S v1.0.0, corrected to them), in the DFT code, 2 runs (73 atoms): 32 to 34 s each on 8 vCPUs (AMD EPYC).", "r²SCAN+rVV10 points that relax a cluster, with the search for lower states (first steps chosen on PET-OMat-S v1.0.0, corrected to them), in the DFT code, 2 runs (73 atoms): 226 to 255 s each on 16 vCPUs (AMD EPYC).", "PBEsol relaxation of a clean slab, 2 runs (72 atoms): 11 to 63 s each on 16 vCPUs (AMD EPYC).", "PBEsol points that relax a cluster, with the search for lower states (first steps chosen on PET-OMat-S v1.0.0, corrected to them), in the DFT code (73 atoms): 112 s on 16 vCPUs (AMD EPYC).", "rev-vdW-DF2 relaxation of a clean slab, 2 runs (72 atoms): 18 to 55 s each on 16 vCPUs (AMD EPYC).", "rev-vdW-DF2 points that relax a cluster, with the search for lower states (first steps chosen on PET-OMat-S v1.0.0, corrected to them), in the DFT code (73 atoms): 171 s on 16 vCPUs (AMD EPYC).", "r²SCAN+rVV10 points that relax a cluster, with the search for lower states, in the DFT code, 2 runs (73 atoms): 15 to 17 s each on one H100.", "PBEsol points that relax a cluster, with the search for lower states, in the DFT code (73 atoms): 28 s on one H100.", "rev-vdW-DF2 points that relax a cluster, with the search for lower states, in the DFT code (73 atoms): 16 s on one H100.", "r²SCAN+rVV10 single point of a clean slab, with the search for lower states, in the DFT code (72 atoms): 60 s on 16 vCPUs (AMD EPYC).", "r²SCAN+rVV10 states of a free atom in the DFT code (1 atoms): 32 s on 8 vCPUs (AMD EPYC).", "r²SCAN+rVV10 relaxation of a bulk metal in the DFT code (1 atoms): 11 s on 8 vCPUs (AMD EPYC).", "r²SCAN+rVV10 single point of a clean slab, for its band edges, in the DFT code (72 atoms): 10 s on one H200.", "PBEsol single point of a clean slab, with the search for lower states, in the DFT code (72 atoms): 51 s on 16 vCPUs (AMD EPYC).", "PBEsol states of a free atom in the DFT code (1 atoms): 13 s on 8 vCPUs (AMD EPYC).", "PBEsol relaxation of a bulk metal in the DFT code (1 atoms): 8 s on 8 vCPUs (AMD EPYC).", "rev-vdW-DF2 single point of a clean slab, with the search for lower states, in the DFT code (72 atoms): 53 s on 16 vCPUs (AMD EPYC).", "rev-vdW-DF2 states of a free atom in the DFT code (1 atoms): 24 s on 8 vCPUs (AMD EPYC).", "rev-vdW-DF2 relaxation of a bulk metal in the DFT code (1 atoms): 8 s on 8 vCPUs (AMD EPYC).", "HSE06+D3(BJ) single point of a clean slab, with the search for lower states, in the DFT code (72 atoms): 27 s on one H200.", "HSE06+D3(BJ) states of a free atom in the DFT code (1 atoms): 25 s on 8 vCPUs (AMD EPYC).", "HSE06+D3(BJ) single point of a clean slab, for its band edges, in the DFT code (72 atoms): 11 s on one H100."]}